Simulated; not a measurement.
{"series": "Paramagnetic pairs with Sn on a site of Ga in crystalline InGaZnO₄, with Ga and Zn ordered in rows, at the charge +1", "what_changes": "its partner (a small v is a vacancy)", "about": "These values are gathered from the members' own records, and the series may have further members that aren't given here. A pair of members is compared in the methods that have both. The methods disagree on it if two put it in opposite orders, each by more than any stated margin, and it's otherwise too close to tell if one is within that margin. Signs are counted likewise. A percentage is null where the mean size is within the margin. Agreement between methods doesn't show that they're right.", "quantities": [{"quantity": "the principal hyperfine coupling of ⁶⁹Ga, for the shell and along the axis where it's largest in HSE06, in MHz", "methods_and_checks": ["These are calculated by DFT in VASP, in HSE06, a dielectric-dependent PBE0, r²SCAN and PBEsol, all at HSE06's static structure, with no spin–orbit coupling. Even in the hybrids, a small isotropic part can be off by tens of per cent or more for that reason, as each record's tests on radicals show. Each cell has one k-point. For the same spin density a coupling goes as 1/S. Against measured couplings, HSE06's median error in size was 7% for nuclei other than transition-metal guests' own, which passed our check, and 39% for those, which missed it: d³ and d⁵ ions were too small, and the d⁷ and d⁸ ions of Co, Ni and Cu too large."], "members": [{"member": "F_i, S = 1/2", "HSE06": -125.0, "DD-PBE0": -125.0, "r²SCAN": -107.0, "PBEsol": -80.7}, {"member": "Li_Zn, S = 1/2", "HSE06": -67.4, "DD-PBE0": -66.9, "r²SCAN": -66.3, "PBEsol": -49.6}, {"member": "N_O, S = 1/2", "note": "on site 3 of O's 4 kinds (2 Ga and 2 Zn at a mean 2.03 Å in the crystal)", "HSE06": -104.0, "DD-PBE0": -103.0, "r²SCAN": -104.0, "PBEsol": -89.8}, {"member": "Zn_Ga, S = 1/2", "HSE06": -72.8, "DD-PBE0": -72.1, "r²SCAN": -61.1, "PBEsol": -46.3}], "agreement": {"margin": 1.0, "all methods": {"on_each_member's_sign": {"agree": 4, "disagree": 0}, "on_each_pair's_order": {"agree": 4, "disagree": 2}}, "DD-PBE0 against HSE06": {"on_each_member's_sign": {"agree": 4, "disagree": 0}, "on_each_pair's_order": {"agree": 6, "disagree": 0}, "mean_difference": 0.55, "mean_absolute_difference_as_percent_of_the_mean_size": 0.6, "mean_absolute_difference_in_changes_between_members_as_percent_of_their_mean_size": 1.6}, "r²SCAN against HSE06": {"on_each_member's_sign": {"agree": 4, "disagree": 0}, "on_each_pair's_order": {"agree": 5, "disagree": 1}, "mean_difference": 7.7, "mean_absolute_difference_as_percent_of_the_mean_size": 8.3, "mean_absolute_difference_in_changes_between_members_as_percent_of_their_mean_size": 31.7}, "PBEsol against HSE06": {"on_each_member's_sign": {"agree": 4, "disagree": 0}, "on_each_pair's_order": {"agree": 4, "disagree": 2}, "mean_difference": 25.7, "mean_absolute_difference_as_percent_of_the_mean_size": 27.8, "mean_absolute_difference_in_changes_between_members_as_percent_of_their_mean_size": 48.5}}}, {"quantity": "the principal hyperfine coupling of ¹¹⁵In, for the shell and along the axis where it's largest in HSE06, in MHz", "methods_and_checks": ["These are calculated by DFT in VASP, in HSE06, a dielectric-dependent PBE0, r²SCAN and PBEsol, all at HSE06's static structure, with no spin–orbit coupling. Even in the hybrids, a small isotropic part can be off by tens of per cent or more for that reason, as each record's tests on radicals show. Each cell has one k-point. For the same spin density a coupling goes as 1/S. Against measured couplings, HSE06's median error in size was 7% for nuclei other than transition-metal guests' own, which passed our check, and 39% for those, which missed it: d³ and d⁵ ions were too small, and the d⁷ and d⁸ ions of Co, Ni and Cu too large."], "members": [{"member": "F_i, S = 1/2", "HSE06": -8.6, "DD-PBE0": -8.42, "r²SCAN": -9.6, "PBEsol": -10.2}, {"member": "Li_Zn, S = 1/2", "HSE06": -19.0, "DD-PBE0": -18.3, "r²SCAN": -40.1, "PBEsol": -33.8}, {"member": "N_O, S = 1/2", "note": "on site 3 of O's 4 kinds (2 Ga and 2 Zn at a mean 2.03 Å in the crystal)", "HSE06": -20.5, "DD-PBE0": -20.1, "r²SCAN": -19.0, "PBEsol": -17.0}, {"member": "Zn_Ga, S = 1/2", "HSE06": -18.2, "DD-PBE0": -17.5, "r²SCAN": -33.3, "PBEsol": -29.2}], "agreement": {"margin": 1.0, "all methods": {"on_each_member's_sign": {"agree": 4, "disagree": 0}, "on_each_pair's_order": {"agree": 3, "disagree": 2, "too_close_to_tell": 1}}, "DD-PBE0 against HSE06": {"on_each_member's_sign": {"agree": 4, "disagree": 0}, "on_each_pair's_order": {"agree": 5, "disagree": 0, "too_close_to_tell": 1}, "mean_difference": 0.495, "mean_absolute_difference_as_percent_of_the_mean_size": 3.0, "mean_absolute_difference_in_changes_between_members_as_percent_of_their_mean_size": 5.1}, "r²SCAN against HSE06": {"on_each_member's_sign": {"agree": 4, "disagree": 0}, "on_each_pair's_order": {"agree": 3, "disagree": 2, "too_close_to_tell": 1}, "mean_difference": -8.93, "mean_absolute_difference_as_percent_of_the_mean_size": 58.4, "mean_absolute_difference_in_changes_between_members_as_percent_of_their_mean_size": 224.4}, "PBEsol against HSE06": {"on_each_member's_sign": {"agree": 4, "disagree": 0}, "on_each_pair's_order": {"agree": 3, "disagree": 2, "too_close_to_tell": 1}, "mean_difference": -5.97, "mean_absolute_difference_as_percent_of_the_mean_size": 46.6, "mean_absolute_difference_in_changes_between_members_as_percent_of_their_mean_size": 176.2}}}, {"quantity": "the principal hyperfine coupling of ¹⁷O, for the shell and along the axis where it's largest in HSE06, in MHz", "methods_and_checks": ["These are calculated by DFT in VASP, in HSE06, a dielectric-dependent PBE0, r²SCAN and PBEsol, all at HSE06's static structure, with no spin–orbit coupling. Even in the hybrids, a small isotropic part can be off by tens of per cent or more for that reason, as each record's tests on radicals show. Each cell has one k-point. For the same spin density a coupling goes as 1/S. Against measured couplings, HSE06's median error in size was 7% for nuclei other than transition-metal guests' own, which passed our check, and 39% for those, which missed it: d³ and d⁵ ions were too small, and the d⁷ and d⁸ ions of Co, Ni and Cu too large."], "members": [{"member": "F_i, S = 1/2", "HSE06": -211.0, "DD-PBE0": -210.0, "r²SCAN": -231.0, "PBEsol": -168.0}, {"member": "Li_Zn, S = 1/2", "HSE06": -301.0, "DD-PBE0": -302.0, "r²SCAN": -287.0, "PBEsol": -156.0}, {"member": "N_O, S = 1/2", "note": "on site 3 of O's 4 kinds (2 Ga and 2 Zn at a mean 2.03 Å in the crystal)", "HSE06": -34.4, "DD-PBE0": -34.3, "r²SCAN": -37.0, "PBEsol": -34.3}, {"member": "Zn_Ga, S = 1/2", "HSE06": -294.0, "DD-PBE0": -294.0, "r²SCAN": -240.0, "PBEsol": -138.0}], "agreement": {"margin": 1.0, "all methods": {"on_each_member's_sign": {"agree": 4, "disagree": 0}, "on_each_pair's_order": {"agree": 4, "disagree": 2}}, "DD-PBE0 against HSE06": {"on_each_member's_sign": {"agree": 4, "disagree": 0}, "on_each_pair's_order": {"agree": 6, "disagree": 0}, "mean_difference": 0.025, "mean_absolute_difference_as_percent_of_the_mean_size": 0.2, "mean_absolute_difference_in_changes_between_members_as_percent_of_their_mean_size": 0.7}, "r²SCAN against HSE06": {"on_each_member's_sign": {"agree": 4, "disagree": 0}, "on_each_pair's_order": {"agree": 6, "disagree": 0}, "mean_difference": 11.3, "mean_absolute_difference_as_percent_of_the_mean_size": 10.8, "mean_absolute_difference_in_changes_between_members_as_percent_of_their_mean_size": 27.0}, "PBEsol against HSE06": {"on_each_member's_sign": {"agree": 4, "disagree": 0}, "on_each_pair's_order": {"agree": 4, "disagree": 2}, "mean_difference": 86.0, "mean_absolute_difference_as_percent_of_the_mean_size": 40.9, "mean_absolute_difference_in_changes_between_members_as_percent_of_their_mean_size": 64.5}}}, {"quantity": "the principal hyperfine coupling of ⁶⁷Zn, for the shell and along the axis where it's largest in HSE06, in MHz", "methods_and_checks": ["These are calculated by DFT in VASP, in HSE06, a dielectric-dependent PBE0, r²SCAN and PBEsol, all at HSE06's static structure, with no spin–orbit coupling. Even in the hybrids, a small isotropic part can be off by tens of per cent or more for that reason, as each record's tests on radicals show. Each cell has one k-point. For the same spin density a coupling goes as 1/S. Against measured couplings, HSE06's median error in size was 7% for nuclei other than transition-metal guests' own, which passed our check, and 39% for those, which missed it: d³ and d⁵ ions were too small, and the d⁷ and d⁸ ions of Co, Ni and Cu too large."], "members": [{"member": "F_i, S = 1/2", "HSE06": -10.7, "DD-PBE0": -10.5, "r²SCAN": -13.3, "PBEsol": -12.5}, {"member": "Li_Zn, S = 1/2", "HSE06": -16.5, "DD-PBE0": -16.4, "r²SCAN": -19.7, "PBEsol": -13.1}, {"member": "N_O, S = 1/2", "note": "on site 3 of O's 4 kinds (2 Ga and 2 Zn at a mean 2.03 Å in the crystal)", "HSE06": -22.2, "DD-PBE0": -22.1, "r²SCAN": -24.6, "PBEsol": -22.2}, {"member": "Zn_Ga, S = 1/2", "HSE06": -19.9, "DD-PBE0": -19.8, "r²SCAN": -23.6, "PBEsol": -16.8}], "agreement": {"margin": 1.0, "all methods": {"on_each_member's_sign": {"agree": 4, "disagree": 0}, "on_each_pair's_order": {"agree": 4, "disagree": 0, "too_close_to_tell": 2}}, "DD-PBE0 against HSE06": {"on_each_member's_sign": {"agree": 4, "disagree": 0}, "on_each_pair's_order": {"agree": 6, "disagree": 0}, "mean_difference": 0.125, "mean_absolute_difference_as_percent_of_the_mean_size": 0.7, "mean_absolute_difference_in_changes_between_members_as_percent_of_their_mean_size": 0.8}, "r²SCAN against HSE06": {"on_each_member's_sign": {"agree": 4, "disagree": 0}, "on_each_pair's_order": {"agree": 5, "disagree": 0, "too_close_to_tell": 1}, "mean_difference": -2.98, "mean_absolute_difference_as_percent_of_the_mean_size": 17.2, "mean_absolute_difference_in_changes_between_members_as_percent_of_their_mean_size": 11.9}, "PBEsol against HSE06": {"on_each_member's_sign": {"agree": 4, "disagree": 0}, "on_each_pair's_order": {"agree": 5, "disagree": 0, "too_close_to_tell": 1}, "mean_difference": 1.17, "mean_absolute_difference_as_percent_of_the_mean_size": 12.0, "mean_absolute_difference_in_changes_between_members_as_percent_of_their_mean_size": 49.3}}}]}